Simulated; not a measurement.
{"series": "Thermal ALD from Ni(PF3)4 and Al(CH3)2Cl and then H2", "what_changes": "the film or its face", "about": "These values are gathered from the members' own records, and the series may have further members that aren't given here. A pair of members is compared in the methods that have both. The methods disagree on it if two put it in opposite orders, each by more than any stated margin, and it's otherwise too close to tell if one is within that margin. Signs are counted likewise. A percentage is null where the mean size is within the margin. Agreement between methods doesn't show that they're right.", "quantities": [{"quantity": "the width of the film's window of self-limited growth up to 400 °C, in K (25 for each temperature in it)", "methods_and_checks": ["Our own mean-field simulations of thermal ALD on one face of the film, every 25 °C from 50 to 650 °C, with rate constants from plane-wave DFT: rev-vdW-DF2's structures and vibrations, and each functional's single points. Doses are 10 Pa of the precursor for 2 s and 100 Pa of each co-reactant for 10 s. optB88-vdW is close kin to rev-vdW-DF2, and RPBE has no dispersion, which can give a molecule a false barrier to landing. The model has only the film's own surface and buries free carbon only where a quantity says so, so it can miss the decomposition that ends a real window. It assumes that by-products never return, so that an uphill cycle can run, that a dose of Si or B limits itself, and that just one layer of a compound film can react in a cycle, and mixes freely. It also assumes that H and a co-reactant's own species don't crowd the precursor's, though in DFT's layers they do. Many windows rest on that, so a note gives rev-vdW-DF2's value with shared crowding where it differs. Each cycle has its own list of steps, whose choice can change a carbon-bearing precursor's growth hundreds of times, and decide whether there is any. A full layer can jam, since a step's products need their whole size in it, which can give a false lack of growth. Growth can be very sensitive to those sizes: making one residue 7% smaller cut one cycle's a hundredfold, and giving fragments that differ only in H their own sizes, in place of one, moved some onsets by over 200 K, in several functionals alike. Growth counts as the film's where it's near its composition, the precursor doesn't go on depositing with its residues, and no one foreign solid stays favoured, with over one atom a nm² of its foreign elements on the face, through all the doses (in unlimited growth, the precursor's) of the last cycle, or of most of the last ones where they swing. One usually is after some dose, so a real film may be impure. Growth doesn't count as self-limited where a longer dose of the precursor, or of a co-reactant with Al or Zn, was found to raise the deposit steeply, to several layers. All four functionals put every checked deposition from a halide, a carbonyl or RuO4 too far uphill, by about half of its enthalpy's mean size, so a lack of growth, or etching, may be false even where they agree. This model missed our pass mark against published processes (70% of each outcome right, and temperatures within 50 K, better than guessing their median and 75% in order). So did an earlier version, whose cases guided its changes. It ran at its own doses, on flat faces, and is fitted to no case, but wasn't built blind to any. Growth counted, self-limited or not, at any temperature that the paper tried, unless one foreign solid stayed favoured. The figures are rev-vdW-DF2's. Its new cases are too few for a pass. Of 6 processes that grew the metal, it grew it in 3, but all of those are just old cases with one more dose. In 6 that grew an oxide or a nitride, it grew no metal, but nothing else either. For 7 precursors, its temperatures of decomposition were a mean 219 K from the published ones (42% of the absolute temperature; +162 K with its sign), or 120 K (23%; +40 K) if their carbon can become graphite, against 85 K for guessing their median. Many of the published ones are only upper bounds, and one is disputed. On the old cases, which are no test of the changes, it grew the metal in 19 of the 24 that did (RPBE in 4, and rev-vdW-DF2 in 2 if every adsorbate crowds every other), and wrongly in 3 of the 11 that didn't. It was off by 78 K (16%; +58 K) in 18 lowest reported temperatures of growth, against 47 K for guessing, and by 267 K (50%; +255 K) in 8 of decomposition, or 126 K (24%; +37 K) with graphite, against 86 K. Temperatures outside 50 to 650 °C count as those ends, and without graphite 9 of the 15 precursors didn't decompose below 650 °C. Most of the processes that grew the metal burn the ligands of Ru, Rh or Ir, and none confirms the model's growth from a chloride, or of a silicide or an aluminide. The model also missed our pass mark on published processes for Co, Cu, Ni, Pt, W and four nitrides, with no silicide or aluminide among them. They were listed beforehand, but the model was then changed after runs on closely related cycles, and a few weren't calculated. In rev-vdW-DF2 it grew the metal in 13 of 15 that did (7 if every adsorbate crowds every other, and 4 in RPBE), though two of those were only a Cu precursor's own decomposition. The count stayed at 13 until more of nitrogen's steps were added, which made it 14, but that came after these results had been seen, so the gain is no test. It grew the metal in just 2 of 12 more that had been set aside as poorer tests. It grew a conducting nitride in 2 of 10 that did, and only from 450 °C. Of 28 that gave an oxide, another nitride or nothing, it wrongly grew the conductor in 11 (4 with that crowding), and nothing in 14. With O₂ or O₃ as the only co-reactant, all 12 processes of Co, Cu, Ni and W really gave oxides, but it gave the metal in 7. It was off by a mean 122 K (23% of the absolute temperature; +89 K with its sign) in 11 lowest reported temperatures of growth, most of all on the nitrides, against 79 K for guessing their median. In 11 temperatures of decomposition, many only bounds and none on Cu or Ni, it was off by 264 K (51%; +264 K), or 135 K (26%; +84 K) with graphite, against 66 K. Those figures count as 650 °C the 2 that didn't grow below that, and the 7 that didn't decompose (1 with graphite)."], "members": [{"member": "NiAl(110)", "rev-vdW-DF2": 0.0, "r²SCAN+rVV10": 0.0, "optB88-vdW": 0.0, "RPBE": 0.0}, {"member": "Ni₂Al₃(10-11)", "note": "Near or below the simulated amounts of C*, DFT's layers rebuild the face or react, so their saturation is unsure, and a real face may go on reacting.", "rev-vdW-DF2": 0.0, "r²SCAN+rVV10": 0.0, "optB88-vdW": 0.0, "RPBE": 0.0}], "agreement": {"margin": 25.0, "all methods but RPBE": {"on_each_member's_sign": {"agree": 0, "disagree": 0, "too_close_to_tell": 2}, "on_each_pair's_order": {"agree": 0, "disagree": 0, "too_close_to_tell": 1}}, "all methods": {"on_each_member's_sign": {"agree": 0, "disagree": 0, "too_close_to_tell": 2}, "on_each_pair's_order": {"agree": 0, "disagree": 0, "too_close_to_tell": 1}}, "r²SCAN+rVV10 against rev-vdW-DF2": {"on_each_member's_sign": {"agree": 0, "disagree": 0, "too_close_to_tell": 2}, "on_each_pair's_order": {"agree": 0, "disagree": 0, "too_close_to_tell": 1}, "mean_difference": 0.0, "mean_absolute_difference_as_percent_of_the_mean_size": null, "mean_absolute_difference_in_changes_between_members_as_percent_of_their_mean_size": null}, "optB88-vdW against rev-vdW-DF2": {"on_each_member's_sign": {"agree": 0, "disagree": 0, "too_close_to_tell": 2}, "on_each_pair's_order": {"agree": 0, "disagree": 0, "too_close_to_tell": 1}, "mean_difference": 0.0, "mean_absolute_difference_as_percent_of_the_mean_size": null, "mean_absolute_difference_in_changes_between_members_as_percent_of_their_mean_size": null}, "RPBE against rev-vdW-DF2": {"on_each_member's_sign": {"agree": 0, "disagree": 0, "too_close_to_tell": 2}, "on_each_pair's_order": {"agree": 0, "disagree": 0, "too_close_to_tell": 1}, "mean_difference": 0.0, "mean_absolute_difference_as_percent_of_the_mean_size": null, "mean_absolute_difference_in_changes_between_members_as_percent_of_their_mean_size": null}}}]}